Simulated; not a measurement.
{"series": "Reactions of Ir(MeCp)(chd) in the gas: abstraction at C–H", "what_changes": "the other molecule", "about": "These values are gathered from the members' own records, and the series may have further members that aren't given here. A pair of members is compared in the methods that have both. The methods disagree on it if two put it in opposite orders, each by more than any stated margin, and it's otherwise too close to tell if one is within that margin. Signs are counted likewise. A percentage is null where the mean size is within the margin. Agreement between methods doesn't show that they're right.", "quantities": [{"quantity": "the reaction's enthalpy at 298 K, in kJ/mol", "methods_and_checks": ["Single points in def2-TZVPD in PySCF, on ωB97X-D3(BJ) structures (or in a few cases ωB97X-V's) that the learned potential OrbMol-v2 proposed, with harmonic thermal terms. Each is one reaction of free molecules in the gas, which was listed by rule, and the pair may react faster in another way. Against measurements on small molecules, ωB97M-V missed three of our five marks. Its reaction enthalpies are off by 7 kJ/mol on average (8%) in 27 cases with no transition metal, which passed, and by 20 (24%) in 14 with one, which missed. Its 16 rates of abstraction are off threefold on average, which passed. Its 12 other rates are off twentyfold, and their changes between like cases by 106%, which missed. The worst are its only two of transition metals: Ti(NMe2)4 with NH3 is ten million times too slow, for no known reason, and Fe(CO)4 with H2, which changes spin, 20,000 times too fast. Its 20 activation energies are off by 7 kJ/mol (42%), which missed. In that order CCSD(T), which lacks that Ti case, is off by 6%, 16%, elevenfold, eightfold and 21%. Four more cases have no calculated rate. Nearly all the rates are of silanes and germanes, and none is of Mo, W, Ru, Rh or Ir, nor of an exchange between centres, a silylation, an addition to an oxo or a transfer of O."], "members": [{"member": "Ir(MeCp)(chd) + CH3 → Ir(cyclo[C(CH2)CHCHCHCH])(chd) + CH4 (MeCp is methylcyclopentadienyl, C6H7) (chd is 1,3-cyclohexadiene, C6H8)", "ωB97M-V": -49.5, "PW6B95-D3(BJ)": -60.9, "PBE0-D3(BJ)": -54.7, "r²SCAN-D4": -57.8}, {"member": "Ir(MeCp)(chd) + CH3 → Ir(cyclo[CH2CHCHCHCHCH])(MeCp) + CH4 (MeCp is methylcyclopentadienyl, C6H7) (chd is 1,3-cyclohexadiene, C6H8)", "ωB97M-V": -62.5, "PW6B95-D3(BJ)": -73.3, "PBE0-D3(BJ)": -65.4, "r²SCAN-D4": -67.5}, {"member": "Ir(MeCp)(chd) + Cl → Ir(cyclo[C(CH2)CHCHCHCH])(chd) + HCl (MeCp is methylcyclopentadienyl, C6H7) (chd is 1,3-cyclohexadiene, C6H8)", "ωB97M-V": -42.0, "PW6B95-D3(BJ)": -50.5, "PBE0-D3(BJ)": -51.2, "r²SCAN-D4": -66.0}, {"member": "Ir(MeCp)(chd) + Cl → Ir(cyclo[CH2CHCHCHCHCH])(MeCp) + HCl (MeCp is methylcyclopentadienyl, C6H7) (chd is 1,3-cyclohexadiene, C6H8)", "note": "Its own record has doubts.", "ωB97M-V": -55.0, "PW6B95-D3(BJ)": -62.9, "PBE0-D3(BJ)": -61.9, "r²SCAN-D4": -75.6}, {"member": "Ir(MeCp)(chd) + F → Ir(cyclo[C(CH2)CHCHCHCH])(chd) + HF (MeCp is methylcyclopentadienyl, C6H7) (chd is 1,3-cyclohexadiene, C6H8)", "ωB97M-V": -171.4, "PW6B95-D3(BJ)": -180.2, "PBE0-D3(BJ)": -177.2, "r²SCAN-D4": -193.2}, {"member": "Ir(MeCp)(chd) + F → Ir(cyclo[CH2CHCHCHCHCH])(MeCp) + HF (MeCp is methylcyclopentadienyl, C6H7) (chd is 1,3-cyclohexadiene, C6H8)", "ωB97M-V": -184.3, "PW6B95-D3(BJ)": -192.6, "PBE0-D3(BJ)": -187.9, "r²SCAN-D4": -202.8}, {"member": "Ir(MeCp)(chd) + H → Ir(cyclo[C(CH2)CHCHCHCH])(chd) + H2 (MeCp is methylcyclopentadienyl, C6H7) (chd is 1,3-cyclohexadiene, C6H8)", "ωB97M-V": -41.9, "PW6B95-D3(BJ)": -52.7, "PBE0-D3(BJ)": -43.5, "r²SCAN-D4": -66.6}, {"member": "Ir(MeCp)(chd) + H → Ir(cyclo[CH2CHCHCHCHCH])(MeCp) + H2 (MeCp is methylcyclopentadienyl, C6H7) (chd is 1,3-cyclohexadiene, C6H8)", "ωB97M-V": -54.9, "PW6B95-D3(BJ)": -65.1, "PBE0-D3(BJ)": -54.3, "r²SCAN-D4": -76.3}, {"member": "Ir(MeCp)(chd) + NH2 → Ir(cyclo[C(CH2)CHCHCHCH])(chd) + NH3 (MeCp is methylcyclopentadienyl, C6H7) (chd is 1,3-cyclohexadiene, C6H8)", "ωB97M-V": -57.9, "PW6B95-D3(BJ)": -66.0, "PBE0-D3(BJ)": -63.2, "r²SCAN-D4": -68.0}, {"member": "Ir(MeCp)(chd) + NH2 → Ir(cyclo[CH2CHCHCHCHCH])(MeCp) + NH3 (MeCp is methylcyclopentadienyl, C6H7) (chd is 1,3-cyclohexadiene, C6H8)", "ωB97M-V": -70.8, "PW6B95-D3(BJ)": -78.4, "PBE0-D3(BJ)": -73.9, "r²SCAN-D4": -77.7}, {"member": "Ir(MeCp)(chd) + O → Ir(cyclo[C(CH2)CHCHCHCH])(chd) + OH (MeCp is methylcyclopentadienyl, C6H7) (chd is 1,3-cyclohexadiene, C6H8) (O as a triplet)", "ωB97M-V": -40.5, "PW6B95-D3(BJ)": -47.7, "PBE0-D3(BJ)": -51.1, "r²SCAN-D4": -72.8}, {"member": "Ir(MeCp)(chd) + O → Ir(cyclo[CH2CHCHCHCHCH])(MeCp) + OH (MeCp is methylcyclopentadienyl, C6H7) (chd is 1,3-cyclohexadiene, C6H8) (O as a triplet)", "note": "Its own record has doubts.", "ωB97M-V": -53.5, "PW6B95-D3(BJ)": -60.1, "PBE0-D3(BJ)": -61.8, "r²SCAN-D4": -82.4}, {"member": "Ir(MeCp)(chd) + OH → Ir(cyclo[C(CH2)CHCHCHCH])(chd) + H2O (MeCp is methylcyclopentadienyl, C6H7) (chd is 1,3-cyclohexadiene, C6H8)", "ωB97M-V": -100.4, "PW6B95-D3(BJ)": -108.1, "PBE0-D3(BJ)": -106.4, "r²SCAN-D4": -116.2}, {"member": "Ir(MeCp)(chd) + OH → Ir(cyclo[CH2CHCHCHCHCH])(MeCp) + H2O (MeCp is methylcyclopentadienyl, C6H7) (chd is 1,3-cyclohexadiene, C6H8)", "note": "Its own record has doubts.", "ωB97M-V": -113.4, "PW6B95-D3(BJ)": -120.5, "PBE0-D3(BJ)": -117.1, "r²SCAN-D4": -125.9}], "agreement": {"margin": 4.0, "all methods": {"on_each_member's_sign": {"agree": 14, "disagree": 0}, "on_each_pair's_order": {"agree": 60, "disagree": 13, "too_close_to_tell": 18}}, "PW6B95-D3(BJ) against ωB97M-V": {"on_each_member's_sign": {"agree": 14, "disagree": 0}, "on_each_pair's_order": {"agree": 81, "disagree": 0, "too_close_to_tell": 10}, "mean_difference": -8.64, "mean_absolute_difference_as_percent_of_the_mean_size": 11.0, "mean_absolute_difference_in_changes_between_members_as_percent_of_their_mean_size": 3.7}, "PBE0-D3(BJ) against ωB97M-V": {"on_each_member's_sign": {"agree": 14, "disagree": 0}, "on_each_pair's_order": {"agree": 73, "disagree": 0, "too_close_to_tell": 18}, "mean_difference": -5.11, "mean_absolute_difference_as_percent_of_the_mean_size": 6.6, "mean_absolute_difference_in_changes_between_members_as_percent_of_their_mean_size": 7.3}, "r²SCAN-D4 against ωB97M-V": {"on_each_member's_sign": {"agree": 14, "disagree": 0}, "on_each_pair's_order": {"agree": 63, "disagree": 10, "too_close_to_tell": 18}, "mean_difference": -17.9, "mean_absolute_difference_as_percent_of_the_mean_size": 22.8, "mean_absolute_difference_in_changes_between_members_as_percent_of_their_mean_size": 20.6}}}, {"quantity": "the enthalpy of the fastest path's highest saddle over the free reactants at 298 K, in kJ/mol", "methods_and_checks": ["Single points in def2-TZVPD in PySCF, on ωB97X-D3(BJ) structures (or in a few cases ωB97X-V's) that the learned potential OrbMol-v2 proposed, with harmonic thermal terms. Each is one reaction of free molecules in the gas, which was listed by rule, and the pair may react faster in another way. Against measurements on small molecules, ωB97M-V missed three of our five marks. Its reaction enthalpies are off by 7 kJ/mol on average (8%) in 27 cases with no transition metal, which passed, and by 20 (24%) in 14 with one, which missed. Its 16 rates of abstraction are off threefold on average, which passed. Its 12 other rates are off twentyfold, and their changes between like cases by 106%, which missed. The worst are its only two of transition metals: Ti(NMe2)4 with NH3 is ten million times too slow, for no known reason, and Fe(CO)4 with H2, which changes spin, 20,000 times too fast. Its 20 activation energies are off by 7 kJ/mol (42%), which missed. In that order CCSD(T), which lacks that Ti case, is off by 6%, 16%, elevenfold, eightfold and 21%. Four more cases have no calculated rate. Nearly all the rates are of silanes and germanes, and none is of Mo, W, Ru, Rh or Ir, nor of an exchange between centres, a silylation, an addition to an oxo or a transfer of O."], "members": [{"member": "Ir(MeCp)(chd) + CH3 → Ir(cyclo[C(CH2)CHCHCHCH])(chd) + CH4 (MeCp is methylcyclopentadienyl, C6H7) (chd is 1,3-cyclohexadiene, C6H8)", "ωB97M-V": 45.7, "PW6B95-D3(BJ)": 33.0, "PBE0-D3(BJ)": 29.4, "r²SCAN-D4": 28.2}, {"member": "Ir(MeCp)(chd) + CH3 → Ir(cyclo[CH2CHCHCHCHCH])(MeCp) + CH4 (MeCp is methylcyclopentadienyl, C6H7) (chd is 1,3-cyclohexadiene, C6H8)", "ωB97M-V": 34.9, "PW6B95-D3(BJ)": 24.1, "PBE0-D3(BJ)": 19.5, "r²SCAN-D4": 19.2}, {"member": "Ir(MeCp)(chd) + H → Ir(cyclo[C(CH2)CHCHCHCH])(chd) + H2 (MeCp is methylcyclopentadienyl, C6H7) (chd is 1,3-cyclohexadiene, C6H8)", "ωB97M-V": 31.0, "PW6B95-D3(BJ)": 18.7, "PBE0-D3(BJ)": 15.6, "r²SCAN-D4": -2.3}, {"member": "Ir(MeCp)(chd) + H → Ir(cyclo[CH2CHCHCHCHCH])(MeCp) + H2 (MeCp is methylcyclopentadienyl, C6H7) (chd is 1,3-cyclohexadiene, C6H8)", "ωB97M-V": 15.6, "PW6B95-D3(BJ)": 5.9, "PBE0-D3(BJ)": 1.9, "r²SCAN-D4": -14.8}, {"member": "Ir(MeCp)(chd) + NH2 → Ir(cyclo[C(CH2)CHCHCHCH])(chd) + NH3 (MeCp is methylcyclopentadienyl, C6H7) (chd is 1,3-cyclohexadiene, C6H8)", "ωB97M-V": 26.6, "PW6B95-D3(BJ)": 14.8, "PBE0-D3(BJ)": 9.2, "r²SCAN-D4": 0.6}, {"member": "Ir(MeCp)(chd) + NH2 → Ir(cyclo[CH2CHCHCHCHCH])(MeCp) + NH3 (MeCp is methylcyclopentadienyl, C6H7) (chd is 1,3-cyclohexadiene, C6H8)", "ωB97M-V": 14.5, "PW6B95-D3(BJ)": 4.8, "PBE0-D3(BJ)": -1.4, "r²SCAN-D4": -8.4}, {"member": "Ir(MeCp)(chd) + O → Ir(cyclo[C(CH2)CHCHCHCH])(chd) + OH (MeCp is methylcyclopentadienyl, C6H7) (chd is 1,3-cyclohexadiene, C6H8) (O as a triplet)", "ωB97M-V": -14.7, "PW6B95-D3(BJ)": -33.6, "PBE0-D3(BJ)": -50.9, "r²SCAN-D4": -115.6}, {"member": "Ir(MeCp)(chd) + O → Ir(cyclo[CH2CHCHCHCHCH])(MeCp) + OH (MeCp is methylcyclopentadienyl, C6H7) (chd is 1,3-cyclohexadiene, C6H8) (O as a triplet)", "note": "Its own record has doubts.", "ωB97M-V": -104.1, "PW6B95-D3(BJ)": -114.3, "PBE0-D3(BJ)": -123.0, "r²SCAN-D4": -173.6}, {"member": "Ir(MeCp)(chd) + OH → Ir(cyclo[C(CH2)CHCHCHCH])(chd) + H2O (MeCp is methylcyclopentadienyl, C6H7) (chd is 1,3-cyclohexadiene, C6H8)", "ωB97M-V": 1.5, "PW6B95-D3(BJ)": -16.4, "PBE0-D3(BJ)": -19.4, "r²SCAN-D4": -38.1}], "agreement": {"margin": 4.0, "all methods": {"on_each_member's_sign": {"agree": 4, "disagree": 2, "too_close_to_tell": 3}, "on_each_pair's_order": {"agree": 33, "disagree": 0, "too_close_to_tell": 3}}, "PW6B95-D3(BJ) against ωB97M-V": {"on_each_member's_sign": {"agree": 8, "disagree": 0, "too_close_to_tell": 1}, "on_each_pair's_order": {"agree": 33, "disagree": 0, "too_close_to_tell": 3}, "mean_difference": -12.7, "mean_absolute_difference_as_percent_of_the_mean_size": 39.5, "mean_absolute_difference_in_changes_between_members_as_percent_of_their_mean_size": 8.3}, "PBE0-D3(BJ) against ωB97M-V": {"on_each_member's_sign": {"agree": 6, "disagree": 0, "too_close_to_tell": 3}, "on_each_pair's_order": {"agree": 34, "disagree": 0, "too_close_to_tell": 2}, "mean_difference": -18.9, "mean_absolute_difference_as_percent_of_the_mean_size": 58.9, "mean_absolute_difference_in_changes_between_members_as_percent_of_their_mean_size": 14.0}, "r²SCAN-D4 against ωB97M-V": {"on_each_member's_sign": {"agree": 4, "disagree": 2, "too_close_to_tell": 3}, "on_each_pair's_order": {"agree": 33, "disagree": 0, "too_close_to_tell": 3}, "mean_difference": -39.5, "mean_absolute_difference_as_percent_of_the_mean_size": 123.3, "mean_absolute_difference_in_changes_between_members_as_percent_of_their_mean_size": 65.6}}}]}